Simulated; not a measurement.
{"series": "Interstitials diffusing along the coincidence interface of Al3Sc(111) with O-terminated α-quartz SiO2(0001)", "what_changes": "the moving element", "about": "These values are gathered from the members' own records, and the series may have further members that aren't given here. A pair of members is compared in the methods that have both. The methods disagree on it if two put it in opposite orders, each by more than any stated margin, and it's otherwise too close to tell if one is within that margin. Signs are counted likewise. A percentage is null where the mean size is within the margin. Agreement between methods doesn't show that they're right.", "quantities": [{"quantity": "migration barrier in the easiest direction, in eV", "methods_and_checks": ["r²SCAN forms and saddles in the DFT code, from a learned potential's search, with the other methods as single points on those structures, scaled to their own lattices. They're at 0 K, with one defect in a small periodic cell. Each migration barrier counts from the lowest state in its own cell, so an interface that binds the mover can have a higher one than the crystal and still carry more. A migration barrier leaves out the cost of forming the defect. Antisites weren't sought beside a guest, while one of the host's own defects stands for any small group that was found with that atom less or more. Guests weren't tried inside the liner or cap. This sort missed its lab check, of activation energies along wires' interfaces. Differences between liners or caps were off by 0.39 eV, or 128% of their measured size. Real liners and caps are often amorphous, and ours are crystals."], "members": [{"member": "H as an interstitial", "r²SCAN": 1.05, "PBEsol": 0.9, "RPBE": 0.94}, {"member": "B as an interstitial", "note": "For B as an interstitial, at the interface: its lowest form also has Al, O and Sc of the clean cell over 0.7 Å from any site, as when the guest pushes an atom aside or takes its place, or the other material flexes. For B as an interstitial, at the interface: its highest hop along [10-1] moves 8 atoms at once, by 11.0 Å in all, in a cell only 10.0 Å wide, so its barrier may depend on that width. ", "r²SCAN": 1.67, "PBEsol": 1.68, "RPBE": 1.65}, {"member": "C as an interstitial", "note": "For C as an interstitial, at the interface: in this narrow cell it can travel through its periodic image, by a closed row of displaced atoms or by leaving a part of itself behind, which is no lone defect's route. Such forms, and the hops whose proposed paths do so, were set aside, though one such form lies 0.12 eV lower in r²SCAN, at the relaxations' settings. ", "r²SCAN": 1.67, "PBEsol": 1.57, "RPBE": 1.43}, {"member": "N as an interstitial", "r²SCAN": 1.68, "PBEsol": 1.57, "RPBE": 1.58}, {"member": "O as an interstitial", "note": "For O as an interstitial, at the interface: its lowest form also has Al, O and Sc of the clean cell over 0.7 Å from any site, as when the guest pushes an atom aside or takes its place, or the other material flexes.", "r²SCAN": 1.75, "PBEsol": 1.42, "RPBE": 1.74}, {"member": "F as an interstitial", "r²SCAN": 2.09, "PBEsol": 1.83, "RPBE": 1.96}, {"member": "the Al interstitial", "r²SCAN": 1.21, "PBEsol": 1.31, "RPBE": 1.25}, {"member": "the Sc interstitial", "note": "In the perfect crystal its lowest form is Sc on Al and what that has displaced, which in r²SCAN is 0.26 eV under the lowest listed one with no antisite. For the Sc interstitial, at the interface: in its lowest form the two sides have sheared by 0.4 Å, which one defect couldn't do to a wide interface, so its energy depends on the cell's coverage. For the Sc interstitial, at the interface: the host can rebuild around it into a structure that is 0.11 eV lower in r²SCAN, at the relaxations' settings. That was set aside, so its forms here are only metastable, and a route through rebuilt ones might have a lower top. For the Sc interstitial, at the interface: its route along [10-1] passes a form with an atom on another element's site, and such routes weren't sought systematically. For the Sc interstitial, at the interface: its highest hop along [10-1] moves 4 atoms at once, by 10.0 Å in all, in a cell only 10.0 Å wide, so its barrier may depend on that width.", "r²SCAN": 1.87, "PBEsol": 2.02, "RPBE": 1.44}], "agreement": {"margin": 0.05, "all methods": {"on_each_member's_sign": {"agree": 8, "disagree": 0}, "on_each_pair's_order": {"agree": 17, "disagree": 7, "too_close_to_tell": 4}}, "PBEsol against r²SCAN": {"on_each_member's_sign": {"agree": 8, "disagree": 0}, "on_each_pair's_order": {"agree": 21, "disagree": 4, "too_close_to_tell": 3}, "mean_difference": -0.0862, "mean_absolute_difference_as_percent_of_the_mean_size": 9.3, "mean_absolute_difference_in_changes_between_members_as_percent_of_their_mean_size": 52.2}, "RPBE against r²SCAN": {"on_each_member's_sign": {"agree": 8, "disagree": 0}, "on_each_pair's_order": {"agree": 21, "disagree": 3, "too_close_to_tell": 4}, "mean_difference": -0.125, "mean_absolute_difference_as_percent_of_the_mean_size": 8.3, "mean_absolute_difference_in_changes_between_members_as_percent_of_their_mean_size": 44.1}}}, {"quantity": "segregation energy of the lowest state, in eV (negative where it's bound)"}, {"quantity": "migration barrier in the easiest direction less the perfect crystal's, in eV"}, {"quantity": "activation energy of that mover's dilute flux in the easiest direction less the perfect crystal's, in eV (with the segregation energy counted)", "methods_and_checks": ["r²SCAN forms and saddles in the DFT code, from a learned potential's search, with the other methods as single points on those structures, scaled to their own lattices. They're at 0 K, with one defect in a small periodic cell. Each migration barrier counts from the lowest state in its own cell, so an interface that binds the mover can have a higher one than the crystal and still carry more. A migration barrier leaves out the cost of forming the defect. Antisites weren't sought beside a guest, while one of the host's own defects stands for any small group that was found with that atom less or more. Guests weren't tried inside the liner or cap. This sort missed its lab check, of activation energies along wires' interfaces. Differences between liners or caps were off by 0.39 eV, or 128% of their measured size. Real liners and caps are often amorphous, and ours are crystals."], "members": [{"member": "H as an interstitial", "r²SCAN": -0.52, "PBEsol": -0.38, "RPBE": -0.43}, {"member": "B as an interstitial", "note": "For B as an interstitial, at the interface: its lowest form also has Al, O and Sc of the clean cell over 0.7 Å from any site, as when the guest pushes an atom aside or takes its place, or the other material flexes. For B as an interstitial, at the interface: its highest hop along [10-1] moves 8 atoms at once, by 11.0 Å in all, in a cell only 10.0 Å wide, so its barrier may depend on that width. ", "r²SCAN": -2.05, "PBEsol": -1.79, "RPBE": -1.71}, {"member": "C as an interstitial", "note": "For C as an interstitial, at the interface: in this narrow cell it can travel through its periodic image, by a closed row of displaced atoms or by leaving a part of itself behind, which is no lone defect's route. Such forms, and the hops whose proposed paths do so, were set aside, though one such form lies 0.12 eV lower in r²SCAN, at the relaxations' settings. ", "r²SCAN": -1.57, "PBEsol": -1.48, "RPBE": -1.41}, {"member": "N as an interstitial", "r²SCAN": -1.24, "PBEsol": -1.1, "RPBE": -1.02}, {"member": "O as an interstitial", "note": "For O as an interstitial, at the interface: its lowest form also has Al, O and Sc of the clean cell over 0.7 Å from any site, as when the guest pushes an atom aside or takes its place, or the other material flexes.", "r²SCAN": -1.16, "PBEsol": -0.93, "RPBE": -1.08}, {"member": "F as an interstitial", "r²SCAN": -2.12, "PBEsol": -1.95, "RPBE": -1.84}, {"member": "the Al interstitial", "r²SCAN": -1.61, "PBEsol": -1.59, "RPBE": -1.31}, {"member": "the Sc interstitial", "note": "In the perfect crystal its lowest form is Sc on Al and what that has displaced, which in r²SCAN is 0.26 eV under the lowest listed one with no antisite. For the Sc interstitial, at the interface: in its lowest form the two sides have sheared by 0.4 Å, which one defect couldn't do to a wide interface, so its energy depends on the cell's coverage. For the Sc interstitial, at the interface: the host can rebuild around it into a structure that is 0.11 eV lower in r²SCAN, at the relaxations' settings. That was set aside, so its forms here are only metastable, and a route through rebuilt ones might have a lower top. For the Sc interstitial, at the interface: its route along [10-1] passes a form with an atom on another element's site, and such routes weren't sought systematically. For the Sc interstitial, at the interface: its highest hop along [10-1] moves 4 atoms at once, by 10.0 Å in all, in a cell only 10.0 Å wide, so its barrier may depend on that width. For the Sc interstitial, in the perfect crystal: its lowest form has an atom on another element's site, and might come apart. For the Sc interstitial, in the perfect crystal: its route in any direction passes a form with an atom on another element's site, and such routes weren't sought systematically.", "r²SCAN": -3.33, "PBEsol": -3.37, "RPBE": -3.1}], "agreement": {"margin": 0.05, "all methods": {"on_each_member's_sign": {"agree": 8, "disagree": 0}, "on_each_pair's_order": {"agree": 26, "disagree": 2}}, "PBEsol against r²SCAN": {"on_each_member's_sign": {"agree": 8, "disagree": 0}, "on_each_pair's_order": {"agree": 27, "disagree": 0, "too_close_to_tell": 1}, "mean_difference": 0.126, "mean_absolute_difference_as_percent_of_the_mean_size": 8.0, "mean_absolute_difference_in_changes_between_members_as_percent_of_their_mean_size": 12.6}, "RPBE against r²SCAN": {"on_each_member's_sign": {"agree": 8, "disagree": 0}, "on_each_pair's_order": {"agree": 26, "disagree": 1, "too_close_to_tell": 1}, "mean_difference": 0.212, "mean_absolute_difference_as_percent_of_the_mean_size": 12.5, "mean_absolute_difference_in_changes_between_members_as_percent_of_their_mean_size": 12.0}}}]}